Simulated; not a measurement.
{"formula": "GdCm(PO4)2", "space_group": "I-4m2", "property": "effective masses", "method": {"name": "r²SCAN without spin–orbit coupling or phonons, as the bare bands' conductivity masses, averaged over each edge's carriers at 300 K", "program": "The DFT code and BoltzTraP2 26.3.1"}, "notes": ["A carrier's mass is the harmonic mean over directions.", "The distance to the next band is the least at one k-point, among the states within 0.1 eV of the edge.", "A density-of-states mass is that of one band with both spins which would hold as many carriers.", "The moments are held in their order, which a real crystal may have lost at 300 K. Another order, even of nearly the same energy, can halve or double a heavy mass.", "Values are capped at 50 mₑ. A heavier mass is only rough, and the interpolation's noise can make it far too light.", "In reality an actinide's 5f bands are much changed by spin–orbit coupling and by correlation, which are left out, so the figures for any edge that is made of them are only a rough guide.", "Coordinates of k are in the reciprocal axes of the conventional cell.", "The remaining notes are on the crystal's structure and ground state.", "Nearly all the compounds of Cm from which the hull is built are copies of like elements' compounds, so a missing competing phase is likelier than usual.", "The gap in r²SCAN is typically 20 to 30% too narrow, by our tests.", "r²SCAN can choose the wrong magnetic order, or give one to a crystal that really has none."], "caution": "Some of these results are doubtful; see the notes after them.", "values": {"electron_mass_mₑ": "over 50", "electron_density_of_states_mass_mₑ": "over 50", "conduction_bottom_at": "zone-boundary point k = (0.5, 0, 0.5)", "distance_to_the_next_conduction_band_of_its_spin_eV": 0.0, "distance_to_the_conduction_bottom_of_the_other_spin_eV": 0.53, "hole_mass_mₑ": 8.5, "hole_masses_by_direction_mₑ": {"in the ab plane": 23, "along c": 3.7}, "hole_density_of_states_mass_mₑ": 8.2, "effective_density_of_valence_states_at_300_K_per_cm3": 5.9e+20, "valence_top_at": "zone-boundary point k = (0.5, 0.5, 0)", "distance_to_the_next_valence_band_of_its_spin_eV": 0.0, "distance_to_the_valence_top_of_the_other_spin_eV": 0.74}, "structure": {"cell": {"a": 7.032, "c": 6.153}, "sites": [["Gd", "2a", 0, 0, 0], ["Cm", "2c", 0, 0.5, 0.25], ["P", "2b", 0, 0, 0.5], ["P", "2d", 0, 0.5, 0.75], ["O", "8i", 0.1713, 0, 0.6564], ["O", "8i", 0.3263, 0, 0.0964]], "relaxed_in": "r²SCAN", "starting_structure": "a guess, made by putting other elements into another crystal's structure, with its cell estimated from like compounds, by learned potentials and a fit to DFT's volumes"}, "ground_state": {"method": "r²SCAN", "program": "dft", "energy_above_hull_meV_per_atom": 7, "magnetic_order": "ferrimagnetic"}, "notes_on_the_results": {"notes": ["The conduction band comes within 0.02 eV of its bottom at the zone-boundary point k = (0.5, 0.5, 0) too.", "Electrons, whose edge lies at the zone-boundary point k = (0.5, 0, 0.5): 330 mₑ in all directions. Their band comes within 0.02 eV of that edge at the zone-boundary point k = (0.5, 0.5, 0), where the gap counts as direct. Their density-of-states mass, that of one band with both spins which would hold as many carriers as all their valleys do, is 60 mₑ. At the edge's own wavevector, the next band of its spin lies 0.01 eV higher. Among the states within 0.1 eV of the edge, that vertical distance falls to zero. The other spin's edge lies about 0.53 eV higher.", "HSE06 puts the conduction bottom at zone-boundary point k = (0.5, 0.5, 0), so the electrons' masses may differ from these.", "The gap of these bands, 4.17 eV, is well under HSE06's, 7.02, so their edges may be other states than the real ones, or have other shapes.", "The conduction bottom may be gadolinium's empty 4f level, as it chiefly was in 13 of the 29 crystals with Gd and a gap over 4 eV whose edges we analysed. The electrons' masses then depend strongly on where that level falls, and in one repeat a second code's was nearly three times as heavy."], "on_the_method": {"known_error": "We have no test on magnets or on bands as narrow as its electrons' and holes', whose masses depend strongly on the functional, and whose real carriers often hop as small polarons."}}, "run_times": {"this_property": ["r²SCAN single point with band energies, 5 runs (12 atoms, 256 k-points, spin-polarised): from 31 s (bands at 132 k-points) to 2.5 min (bands at 320 k-points) on 16 vCPUs, summing to 6.7 min.", "r²SCAN single point with band energies (12 atoms, 256 k-points, bands at 4 k-points, spin-polarised): 2.3 min on 4 vCPUs (Intel Xeon).", "BoltzTraP2, band interpolation and Boltzmann transport (12 atoms, 14 bands, 136 irreducible k-points): 10 s on 4 vCPUs (AMD EPYC).", "Together these used 2.0 vCPU-hours."]}}